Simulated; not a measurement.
{"formula": "MnRhP2", "space_group": "Pmc2_1", "property": "magnetocrystalline anisotropy and orbital moments", "method": {"name": "r²SCAN with spin–orbit coupling, in the projected form, by second variation, summed by tetrahedra, without the spins' canting", "program": "dft", "known_error": "On 20 ferromagnetic metals in our tests, given their measured structures and orders, it had the measured easy direction for 16 and the anisotropy constant within a factor of two for 10, but another order can reverse its sign. r²SCAN has no unique form for spins that can tilt. On 60 random magnets with small cells, in the DFT code but with smearing, older PAW data and coarser k-meshes, the spin–orbit part in its multicollinear form, which we trust less, differed from the projected form's by a median of 21%, and had the other sign for 6."}, "notes": ["The anisotropy is for 0 K, and includes the dipolar energy. We haven't tested the orbital moments against measurements.", "An element's sites are numbered as they come in the structure.", "The remaining notes are on the crystal's structure and ground state.", "r²SCAN can give a metal moments that are too large, or that the real one lacks, and can choose the wrong order."], "caution": "Some of these results are doubtful; see the notes after them.", "values": {"anisotropy_constant_MJ_per_m3": 0.26, "anisotropy_energy_meV_per_magnetic_atom": 0.086, "easy_axis": "a", "hard_axis": "c", "direction_is_clear_of_the_k_point_error": true, "orbital_moments_μB": {"spins along a": {"Mn": 0.023, "Rh": 0.004}, "spins along b": {"Mn": 0.021, "Rh": 0.0}}}, "structure": {"cell": {"a": 3.372, "b": 5.919, "c": 5.367}, "sites": [["Mn", "2a", 0, 0.0405, 0], ["Rh", "2b", 0.5, 0.4409, 0.0017], ["P", "2a", 0, 0.3235, 0.3095], ["P", "2b", 0.5, 0.1646, 0.6992]], "relaxed_in": "r²SCAN", "starting_structure": "a guess, made by putting other elements into another crystal's structure, and relaxing or resizing it with learned potentials"}, "ground_state": {"method": "r²SCAN", "program": "dft", "energy_above_hull_meV_per_atom": 72, "magnetic_order": "antiferromagnetic"}, "notes_on_the_results": {"notes": ["In the calculated order, spins are parallel out to 5.37 Å, and opposed in all of the Mn–Mn pairs at 5.92 Å and in all at 6.07 Å. The real crystal's pattern can be another.", "Spin–orbit coupling is added to the collinear state by second variation. In r²SCAN the spin moments within atomic spheres are Mn ±2.53, Rh ±0.05, P1 ±0.07, P2 ±0.10 μB.", "The easiest direction is a. Spins along b cost 0.086 meV per magnetic atom more, and along c, the hardest, 0.195. The barrier between the first two is K = 0.256 MJ/m³, to within about 0.016 from the k-points and how they are summed.", "In meV per magnetic atom, the energy along b less that along a is made of +0.013 from spin–orbit coupling in second variation with smearing, +0.005 from removing the smearing and +0.067 from the dipolar fields between the atoms (without a sample's shape). Half the change in each element's spin–orbit energy is Mn +0.067, Rh −0.056, P +0.000. That splits what two elements cause together equally between them, and would add up to the first part if second order were exact.", "Orbital moments are means over a site's atoms, projected on orthogonalised (Löwdin) atomic orbitals, in second variation, and positive where parallel to the atom's spin.", "The elements' parts nearly cancel, so second variation may be far off a self-consistent result.", "The dipolar part is summed over the spin density of the run without spin–orbit coupling. It leaves out each atom's field on itself, taking an atom to be all the points that lie nearest to it. With touching spheres as the atoms, it would be +0.068 meV per magnetic atom, in place of +0.067.", "In its projected form, r²SCAN sees the spin density only along the direction that is being tested, so a tilt of the spins away from that direction has no exchange field. Symmetry lets the spins cant when they lie along some of these directions. The projected form leaves out the energy of that canting, which can exceed the whole anisotropy, and reverse its sign.", "The finest k-mesh has 1,728 points. The directions' energies are summed on it by tetrahedra, which have no smearing but converge more slowly with the k-mesh. The density, the spin and orbital moments and the elements' shares have a Gaussian smearing of 0.1 eV. The PAW data and the cutoff, of 528 eV, are the defaults of the DFT code."]}, "run_times": {"this_property": ["r²SCAN single point (16 atoms, 216 k-points, spin-polarised): 29 s on 8 vCPUs (Intel Xeon).", "NumPy and SciPy, dipolar sum over the spin density: 5 s on 8 vCPUs (Intel Xeon).", "r²SCAN single point with force-theorem magnetic anisotropy, continued from the converged state (16 atoms, 216 k-points, 1,728-point k-mesh for the non-self-consistent bands, spin-polarised): 6.3 min on 8 vCPUs (Intel Xeon).", "Together these used 55 vCPU-minutes."]}}